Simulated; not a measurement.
{"formula": "Ni2RhSe4", "space_group": "Imma", "property": "Bader charges", "method": {"name": "r²SCAN, with Bader's analysis of the density", "program": "our DFT code", "known_error": "In our tests on over 100 crystals, our DFT code's and VASP's mean charges of an element differed by 0.01 e in the median, and by about 0.3 e at most, in perchlorates, where our DFT code's match a calculation with all the electrons."}, "notes": ["Sites are numbered by element in the order of the structure's list, and are given only where an element's atoms differ by 0.05 e or more.", "A Bader charge is not an oxidation state: in a salt it's usually smaller, and in an alloy it also counts how the atoms share the space.", "Our own script averages the atoms' charges, and gives any maximum of the density on a bond between two like atoms of a non-metal or metalloid to those atoms.", "Electrons between the atoms, as in an electride, count as an atom's unless the density has a maximum there.", "The remaining notes are on the crystal's structure and ground state.", "Without a U, r²SCAN can turn an insulating sulfide or selenide with moments into a metal, as r²SCAN did GaV₄S₈ in our tests, though most such metals had no gap in HSE06 either."], "caution": "The crystal's structure or ground state is in some doubt; see the notes after the results.", "structure": {"cell": {"a": 7.093, "b": 7.154, "c": 10.064}, "sites": [["Ni", "4c", 0.25, 0.25, 0.25], ["Ni", "4e", 0, 0.25, 0.6261], ["Rh", "4a", 0, 0, 0], ["Se", "8h", 0, 0.0166, 0.2461], ["Se", "8i", 0.2393, 0.25, 0.0103]], "relaxed_in": "r²SCAN", "starting_structure": "a guess, made by putting other elements into another crystal's structure, and relaxing or resizing it with learned potentials"}, "values": {"mean_charges_e": {"Ni": 0.46, "Rh": 0.32, "Se": -0.31}, "charges_of_unlike_sites_e": {"Ni1": 0.53, "Ni2": 0.4}, "mean_basin_volumes_Å3": {"Ni": 12.5, "Rh": 15.0, "Se": 21.9}}, "ground_state": {"method": "r²SCAN", "program": "our DFT code", "energy_above_hull_meV_per_atom": 0, "magnetic_order": "ferrimagnetic"}, "notes_on_the_results": {"notes": ["The remaining notes are on the crystal's structure and ground state.", "Learned potentials relaxed some other structures of this formula and put them higher, and DFT didn't calculate them, so one may still be lower.", "DFT often gives a metal weak moments that the real one lacks, so this one's may not be real."]}, "run_times": {"this_property": ["Our DFT code, r²SCAN single point with Bader charges (14 atoms, 7×7×7 k-mesh, spin-polarised): 75 s on 16 vCPUs (AMD EPYC)."]}}